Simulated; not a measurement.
{"formula": "Ba2LuAg5S6", "space_group": "C2/m", "property": "effective masses", "method": {"name": "r²SCAN without spin–orbit coupling or phonons, as the bare bands' conductivity masses, averaged over each edge's carriers at 300 K", "program": "The DFT code and BoltzTraP2 26.3.1", "known_error": "In our tests against HSE06 with spin–orbit coupling, r²SCAN's mean masses were 8% off for the electrons of 12 semiconductors and 13% off for the holes of nine, which were mostly too light."}, "notes": ["A carrier's mass is the harmonic mean over directions.", "The distance to the next band is the least at one k-point, among the states within 0.1 eV of the edge.", "Coordinates of k are in the reciprocal axes of the conventional cell.", "The remaining notes are on the crystal's structure and ground state.", "r²SCAN puts Cu's and Ag's filled d levels too high, so such a compound's gap is typically 0.6 to 1.1 eV too narrow, and can close."], "values": {"electron_mass_mₑ": 0.52, "electron_masses_by_direction_mₑ": {"along b": 0.33, "at 5° from [10−1]": 0.55, "at 17° from [101]": 1.2}, "electron_density_of_states_mass_mₑ": 0.57, "effective_density_of_conduction_states_at_300_K_per_cm3": 1.1e+19, "conduction_bottom_at": "zone-boundary point k = (1, 0, −0.5)", "distance_to_the_next_conduction_band_eV": 0.58, "hole_mass_mₑ": 1.0, "hole_masses_by_direction_mₑ": {"along b": 0.6, "at 22° from c": 1.2, "at 14° from [101]": 2.6}, "hole_density_of_states_mass_mₑ": 1.1, "effective_density_of_valence_states_at_300_K_per_cm3": 2.9e+19, "valence_top_at": "Γ", "distance_to_the_next_valence_band_eV": 0.33}, "structure": {"cell": {"a": 13.903, "b": 4.15, "c": 11.226, "beta": 95.41}, "sites": [["Ag", "2a", 0, 0, 0], ["Ag", "4i", 0.0184, 0, 0.2506], ["Ag", "4i", 0.3561, 0, 0.0454], ["Ba", "4i", 0.2551, 0, 0.7015], ["Lu", "2d", 0, 0.5, 0.5], ["S", "4i", 0.1224, 0, 0.454], ["S", "4i", 0.1591, 0, 0.1008], ["S", "4i", 0.4123, 0, 0.2721]], "relaxed_in": "r²SCAN", "starting_structure": "a guess, made by putting other elements into another crystal's structure, and relaxing or resizing it with learned potentials"}, "ground_state": {"method": "r²SCAN", "program": "dft", "energy_above_hull_meV_per_atom": 0, "magnetic_order": "none"}, "run_times": {"this_property": ["r²SCAN single point with band energies, 6 runs (14 atoms, 36 k-points): from 10 s (bands at 56 k-points) to 33 s (bands at 320 k-points) on 16 vCPUs, summing to 2.0 min.", "BoltzTraP2, band interpolation and Boltzmann transport (14 atoms, 4 bands, 651 irreducible k-points): 22 s on 4 vCPUs (Intel Xeon).", "Together these used 33 vCPU-minutes."]}}